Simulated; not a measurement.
{"material": "Fm-3m CaTe(100) on I-42m Cu₂HgSiTe₄(001)", "family": "junctions of semiconductors and insulators", "design": {"substrate": "Cu2HgSiTe4", "film": "CaTe", "fit": 1}, "method": "One abrupt interface between two stoichiometric slabs in vacuum, at 0 K, with the film strained to the substrate. Indices are on the axes of each space group's standard setting. Each crystal was relaxed beforehand in r²SCAN+rVV10 in VASP. The learned potential PET-MAD ranked its faces and endings, and with D3 chose the arrangement, and but for magnetic metals and some other magnets set the film's thinning and inner displacements and each slab's far face, which DFT holds as they are. r²SCAN+rVV10 in our DFT code (PAW, 480 eV, dipole correction) relaxed up to 6 Å on each side of the interface, and the same atoms of each slab alone, for up to three pairs of endings. The values are those of the pair with the highest work of separation less the cost of its two cuts, which is the potential's less what the bare slabs gain in DFT. Band edges are those of the unstrained bulk crystals in HSE06, plus any spin–orbit shift from r²SCAN in VASP, lined up by the atoms' potentials in each slab's middle, and followed to the interface along any field there.", "check_against_measurements": {"summary": "The valence offsets were compared with published measurements on 103 pairs, whatever face was measured, and the conduction offsets on 40, many of them derived from measured gaps. They were 0.91 and 0.93 eV off (root mean square). Half of the valence offsets were within 0.38 eV, but 19 missed by over 1 eV, and the worst by 3.9 eV. Sorted afterwards, those with a face that is said to be made neutral by a partly filled plane, or with a warning of a field, did no better than predicting no change, and those with a gap of over 6 eV were about 1.2 eV off. The work and the dipole are unchecked. About a fifth of the library was added after this comparison: most of its magnets, ordered alloys and semimetals, every crystal of over 24 atoms, and those with Pr, Nd or a noble gas.", "properties": {"valence offset": {"bar": "missed, with a mean error in a change of 0.92 eV, against a bar of 0.35 and 1.76 for predicting no change", "least_change_taken_as_resolved": "0.95 eV"}, "conduction offset": {"bar": "missed, with a mean error in a change of 0.70 eV, against a bar of 0.35 and 1.42 for predicting no change", "least_change_taken_as_resolved": "0.95 eV"}}}, "warnings": ["Spin–orbit coupling may close or invert Cu₂HgSiTe₄'s gap, which these edges don't allow for, so they may be out by a few tenths of an eV.", "Nothing tests how far the two crystals would react in time, or whether this interface could be grown. Other faces, endings or oxygen contents can give very different values."], "caution": "Some of these results are doubtful; see the notes after them.", "substrate": {"formula": "Cu2HgSiTe4", "space_group": "I-42m", "lattice_lengths_A": [6.121, 6.121, 11.793], "face": "(001)", "cells_in_the_ending": 1, "outer_planes_before_relaxing": "Cu, Te₂ at 1.4 Å, HgSi at 2.9 Å (the cut goes through a plane of Cu₂, and leaves it partly filled, with Cu)", "on_the_relaxed_bare_face": "each element's outermost atom lies at a depth of 0.0 Å for Cu, 0.0 Å for Te, 1.6 Å for Hg and 1.7 Å for Si", "hse06_gap_eV": 0.69, "r2scan_rvv10_gap_without_spin_orbit_coupling_eV": 0.3, "spin_orbit_coupling_included": true, "bare_ionisation_energy_eV": 4.79, "bare_electron_affinity_eV": 4.1}, "film": {"formula": "CaTe", "space_group": "Fm-3m", "lattice_lengths_A": [6.36, 6.36, 6.36], "face": "(100)", "cells_in_the_ending": 1, "outer_planes_before_relaxing": "CaTe, CaTe at 3.2 Å", "on_the_relaxed_bare_face": "each element's outermost atom lies at a depth of 0.0 Å for Te and 0.2 Å for Ca", "note": "The lattice lengths are the unstrained crystal's, and the bare levels the strained film's.", "hse06_gap_eV": 2.02, "r2scan_rvv10_gap_without_spin_orbit_coupling_eV": 1.9, "spin_orbit_coupling_included": true, "bare_ionisation_energy_eV": 4.59, "bare_electron_affinity_eV": 2.56}, "fit": "2 cells of CaTe(100) on 1 of Cu₂HgSiTe₄(001), with [010] along [100], in 37.5 Å² and 56 atoms; the film is strained by −3.8% and −3.8% in the plane and +1.3% along its normal", "values": {"valence_offset_eV": -0.39, "conduction_offset_eV": 0.94, "work_of_separation_J_per_m2": 0.62, "shortest_distance_across_A": 2.77, "interface_dipole_eV": -0.6, "alignment": "straddling (type I), with the lower conduction edge in Cu₂HgSiTe₄ and the higher valence edge in Cu₂HgSiTe₄"}, "standard_errors": {}, "definitions": {"valence_offset_eV": "The film's valence edge less the substrate's.", "conduction_offset_eV": "The film's conduction edge less the substrate's.", "work_of_separation_J_per_m2": "The energy to part the interface into two relaxed slabs, with the film still strained.", "shortest_distance_across_A": "The shortest distance between an atom of the substrate and one of the film.", "interface_dipole_eV": "How far joining raises the film's levels against the substrate's, from where a common vacuum level puts them."}, "search": ["the learned potential PET-MAD, with D3's dispersion, relaxed 32 placings, and has a work of separation of 0.63 J/m² for this one", "Cu₂HgSiTe₄ ends, before relaxing and in one cell of its face, in Cu, Te₂ at 1.4 Å, HgSi at 2.9 Å (the cut goes through a plane of Cu₂, and leaves it partly filled, with Cu)", "CaTe ends, before relaxing and in one cell of its face, in CaTe, CaTe at 3.2 Å"], "other_endings": [], "bonding": "shortest distance across 2.77 Å (Te–Cu, the film's atom first); contacts within 1.17 times their covalent radii and 0.7 Å of both atoms' shortest: Te–Cu 5.3 per nm² at 2.77 Å, Ca–Cu 5.3 per nm² at 3.07 Å, Ca–Te 5.3 per nm² at 3.21 Å", "structure": {"cell_A": [[6.121, 0.0, 0.0], [0.0, 6.121, 0.0], [0.0, 0.0, 53.76]], "symbols": "Cu Te Te Hg Si Te Te Cu Cu Te Te Hg Si Te Te Cu Cu Te Te Hg Si Te Te Cu Cu Te Te Hg Si Te Te Cu Ca Te Ca Te Ca Te Ca Te Ca Te Ca Te Ca Te Ca Te Ca Te Ca Te Ca Te Ca Te", "substrate_atoms": 32, "positions_from_the_learned_potential_A": [[3.06, 0.05, 6.83], [1.2, 4.62, 6.85], [4.97, 1.53, 6.85], [3.05, 3.05, 8.35], [6.12, 6.12, 8.52], [4.69, 4.71, 10.07], [1.43, 1.41, 10.08], [6.12, 3.06, 11.42], [3.06, 6.12, 11.42], [4.46, 1.66, 12.77], [1.66, 4.46, 12.77], [0.0, 0.0, 14.37], [3.06, 3.06, 14.37], [1.66, 1.66, 15.97], [4.46, 4.46, 15.97], [3.06, 0.0, 17.32], [0.0, 3.06, 17.32], [1.4, 4.72, 18.67], [4.72, 1.4, 18.67], [3.06, 3.06, 20.27], [0.0, 0.0, 20.27], [4.72, 4.72, 21.87], [1.4, 1.4, 21.87], [6.12, 3.06, 23.22], [3.06, 6.12, 23.22], [4.45, 1.67, 24.56], [1.67, 4.44, 24.57], [6.12, 6.11, 26.12], [3.06, 3.05, 26.19], [1.71, 1.55, 27.71], [4.41, 4.55, 27.71], [6.12, 3.04, 28.88], [4.59, 1.52, 46.74], [4.59, 4.58, 46.93], [4.59, 4.57, 43.69], [4.59, 1.52, 43.62], [4.59, 1.51, 40.44], [4.59, 4.57, 40.44], [4.59, 4.57, 37.22], [4.59, 1.51, 37.22], [4.64, 1.54, 33.98], [4.54, 4.6, 34.03], [4.45, 4.63, 30.89], [4.72, 1.56, 30.72], [1.52, 4.58, 46.74], [1.52, 1.52, 46.93], [1.53, 1.51, 43.69], [1.53, 4.58, 43.62], [1.52, 4.57, 40.44], [1.52, 1.51, 40.44], [1.52, 1.51, 37.22], [1.52, 4.57, 37.22], [1.48, 4.55, 33.97], [1.57, 1.5, 34.03], [1.66, 1.47, 30.89], [1.4, 4.53, 30.72]], "relaxed_positions_A": [[3.06, 0.05, 6.83], [1.2, 4.62, 6.85], [4.97, 1.53, 6.85], [3.05, 3.05, 8.35], [6.12, 6.12, 8.52], [4.69, 4.71, 10.07], [1.43, 1.41, 10.08], [6.12, 3.06, 11.42], [3.06, 6.12, 11.42], [4.46, 1.66, 12.77], [1.66, 4.46, 12.77], [0.0, 0.0, 14.37], [3.06, 3.06, 14.37], [1.66, 1.66, 15.97], [4.46, 4.46, 15.97], [3.06, 0.0, 17.32], [0.0, 3.06, 17.32], [1.4, 4.72, 18.67], [4.72, 1.4, 18.67], [3.06, 3.06, 20.27], [0.0, 0.0, 20.27], [4.72, 4.72, 21.87], [1.4, 1.4, 21.87], [6.12, 3.06, 23.22], [3.06, 6.12, 23.22], [4.45, 1.67, 24.55], [1.67, 4.44, 24.55], [6.12, 6.11, 26.07], [3.06, 3.05, 26.19], [1.7, 1.55, 27.71], [4.42, 4.55, 27.71], [6.12, 3.05, 28.87], [4.59, 1.52, 46.75], [4.59, 4.58, 46.95], [4.59, 4.58, 43.71], [4.59, 1.52, 43.64], [4.59, 1.52, 40.46], [4.59, 4.58, 40.46], [4.59, 4.58, 37.23], [4.59, 1.52, 37.23], [4.63, 1.54, 33.99], [4.55, 4.6, 34.05], [4.47, 4.62, 30.92], [4.7, 1.56, 30.73], [1.53, 4.58, 46.75], [1.53, 1.52, 46.95], [1.53, 1.52, 43.71], [1.53, 4.58, 43.64], [1.53, 4.58, 40.46], [1.53, 1.52, 40.46], [1.53, 1.52, 37.23], [1.53, 4.58, 37.23], [1.48, 4.56, 33.99], [1.57, 1.5, 34.05], [1.64, 1.47, 30.92], [1.41, 4.54, 30.73]], "largest_force_eV_per_A": 0.017}, "notes_on_the_results": {"known_limit": "Our DFT code often warns that a k-mesh, which is shifted off Γ, lacks the crystal's symmetry. For 107 bulk crystals with that warning, the HSE06 gaps were within 0.1 eV of VASP's. Its effect on the slabs is untested. ", "warnings": ["Cu₂HgSiTe₄'s bare levels, and so the dipole, are those of its partly filled plane, and may be far from a real surface's. So may the line-up, where the crystals hardly bond.", "In the slab of CaTe, the elements' potentials have shifted from the bulk's by amounts that differ by 0.31 eV, and their mean places its edges.", "Alone, the slab of Cu₂HgSiTe₄ has rearranged, moving an atom of Cu by 1.3 Å. Its bare levels are that slab's, and the work is measured against it."]}, "run_times": ["structure search with the learned potential PET-MAD and D3 (56 atoms): 104 s on 16 vCPUs (AMD EPYC).", "r²SCAN+rVV10 potentials and edges of a bulk crystal in our DFT code, 2 runs (2 to 8 atoms): 4 to 10 s each on 16 vCPUs (AMD EPYC).", "HSE06 band edges of a bulk crystal in our DFT code, 2 runs (2 to 8 atoms): 4 to 24 s each on 16 vCPUs (AMD EPYC).", "r²SCAN+rVV10 relaxation of a slab in our DFT code, 3 runs (24 to 56 atoms): 27 to 197 s each on 16 vCPUs (AMD EPYC, Intel Xeon).", "r²SCAN+rVV10 single point of a slab in our DFT code, 3 runs (24 to 56 atoms): 15 to 74 s each on 16 vCPUs (AMD EPYC)."]}